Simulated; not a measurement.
{"formula": "V15Rh", "space_group": "Pm-3m", "property": "magnetic ground state among collinear orders", "method": {"name": "r²SCAN", "program": "dft", "known_error": "On metals of V to Ni other than oxides and halides in our tests, it told rightly whether a magnet has a net moment or is an antiferromagnet in 82 of 96, made strong magnets' net moments 14% too large on average, and gave moments to 13 of 22 that have no magnetic order. Its competing phases and elements may have used any of our builds. Put on one zero, their energies agreed within 0.13 meV per atom in nine of ten, but about one magnetic run in fifty ended in another state."}, "notes": ["The moments are spins alone, and a site's is that within a sphere whose radius is about 0.4 of its atom's shortest bond.", "A label such as V2 counts that element's sites, in the structure's order.", "Moments that are too large can reverse the polarisation's sign, as they do in iron.", "In our tests r²SCAN made most magnetic metals' net moments too large, a few by over half. A weak moment can be several times too large, and even a large one may not be real."], "caution": "Some of these results are doubtful; see the notes after them.", "structure": {"cell": {"a": 5.965}, "sites": [["V", "1a", 0, 0, 0], ["V", "3c", 0, 0.5, 0.5], ["V", "3d", 0.5, 0, 0], ["V", "8g", 0.2481, 0.2481, 0.2481], ["Rh", "1b", 0.5, 0.5, 0.5]], "relaxed_in": "r²SCAN", "starting_structure": "a guess, made by putting other elements into another crystal's structure, and relaxing or resizing it with learned potentials"}, "values": {"magnetic_order": "ferromagnetic", "kind_of_order_is_decided_in_this_method": false, "net_moment_μB_per_formula_unit": 2.41, "magnetisation_T": 0.13, "site_moments_μB": {"V2": 0.63, "V3": -0.15, "V4": 0.07, "Rh": 0.03}, "spin_polarisation_at_fermi_level_percent": -21, "list_of_orders": [{"order": "parallel spins", "energy_meV_per_magnetic_atom": 0}, {"order": "spins opposed in 3/4 of the V2–V4 pairs at 2.59 Å (0.3 to 0.7 μB on V)", "energy_meV_per_magnetic_atom": 4.5}, {"order": "no moments", "energy_meV_per_magnetic_atom": 13.2}]}, "ground_state": {"method": "r²SCAN", "program": "dft", "energy_above_hull_meV_per_atom": 0}, "notes_on_the_results": {"notes": ["By their coarse meshes of k-points, the list's energies can be several meV off.", "The polarisation is averaged over about 0.1 eV, and is negative since it favours the minority spin.", "The magnetic order is undecided, since the lowest states are too close to rank with confidence. One of them has opposed spins and no net moment, and the values are for another.", "This is the lowest state found from 14 collinear starts. The list's distances and energies, per magnetic atom, are from rougher runs with fewer k-points, on the structure relaxed from parallel spins. With the two compared states relaxed and with the full k-points, the best other state lies 0.2 meV per magnetic atom higher. The atoms that count as magnetic here are 1/5 of the V."]}}